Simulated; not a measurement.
{"formula": "Rb2PbP4O12", "space_group": "I-4", "property": "orbital make-up of the electronic states", "method": {"name": "r²SCAN, with Löwdin's projections of the states", "program": "our DFT code", "known_error": "In our tests on 61 crystals, our DFT code and VASP agreed within 0.05 eV on a centre and 1 point on a share nine times in ten, but another choice of orbitals often changes a share by 10 to 60% of itself, and typically moves a centre by 0.1 eV, or by 0.3 for an early metal's d and 0.7 for a metal's p."}, "notes": ["Our DFT code projects the states on free atoms' orbitals, made orthogonal by Löwdin's method, and our own script averages over energy, so counts and shares are approximate.", "A shell's centre is the mean energy of the middle 80% of its filled states, over all its element's atoms, and its marks are the means around their 10% and 90% points. Its count includes its share of the bonds, so a formally empty shell has one too.", "Energies are from the valence-band top, and states are counted down to −12 eV, or −17 for Rb 4p and Pb 6s. A shell may have gaps between its marks, so its centre is a mean and needn't be a level. Weight in a distant band can pull a mark far out, and the centre too.", "The shares of the highest filled and the lowest empty state are means over any states that are degenerate with them. Those within 0.3 eV can differ, since a flatter band nearby can outweigh that state.", "The rest of the states lies in shells that aren't named, such as most elements' outer s, or in no orbital, as between the atoms. Most metals' empty p shells aren't projected on, so their neighbours' counts and shares take in part of that weight.", "These states are calculated without spin–orbit coupling, which would split Pb 6p and Rb 4p.", "The remaining notes are on the crystal's structure and ground state.", "The gap in r²SCAN is typically 20 to 30% too narrow, by our tests.", "With spin–orbit coupling a gap in r²SCAN is usually too narrow, so it needn't be nearer the real one than the gap without."], "caution": "Some of these results are doubtful; see the notes after them.", "structure": {"cell": {"a": 7.595, "c": 10.4}, "sites": [["Rb", "4e", 0, 0, 0.1732], ["Pb", "2c", 0, 0.5, 0.25], ["P", "8g", 0.1574, 0.2147, 0.5314], ["O", "8g", 0.0502, 0.8079, 0.5637], ["O", "8g", 0.1224, 0.6891, 0.0438], ["O", "8g", 0.1879, 0.7522, 0.3428]], "relaxed_in": "r²SCAN", "starting_structure": "a guess, made by putting other elements into another crystal's structure, and relaxing or resizing it with learned potentials"}, "values": {"filled_shells": {"Rb 4p": {"electrons_per_atom": 6.0, "centre_eV": -8.45, "lower_mark_eV": -8.8, "upper_mark_eV": -8.0}, "Pb 6s": {"electrons_per_atom": 1.9, "centre_eV": -4.52, "lower_mark_eV": -7.3, "upper_mark_eV": -0.3}, "Pb 6p": {"electrons_per_atom": 0.8, "centre_eV": -4.01, "lower_mark_eV": -6.6, "upper_mark_eV": -1.2}, "P 3p": {"electrons_per_atom": 1.2, "centre_eV": -5.8, "lower_mark_eV": -10.1, "upper_mark_eV": -2.0}, "O 2p": {"electrons_per_atom": 5.0, "centre_eV": -3.03, "lower_mark_eV": -7.4, "upper_mark_eV": -1.0}}, "shares_within_0.3_eV_of_the_valence_band_top_percent": {"O 2p": 76, "Pb 6s": 19, "P 3p": 1, "the rest": 4}, "shares_within_0.3_eV_of_the_conduction_band_bottom_percent": {"Pb 6p": 58, "O 2p": 6, "P 3p": 3, "the rest": 32}, "shares_of_the_highest_filled_state_percent": {"O 2p": 75, "Pb 6s": 22, "the rest": 3}, "shares_of_the_lowest_empty_state_percent": {"Pb 6p": 66, "O 2p": 5, "P 3p": 4, "the rest": 25}}, "ground_state": {"method": "r²SCAN", "program": "our DFT code", "energy_above_hull_meV_per_atom": 0, "magnetic_order": "none"}, "notes_on_the_results": {"notes": ["What a shell has below the lowest energy that is counted, as in the 2s bands of N, O and F, is left out, so its count can be short. That limit may run through a band here, so the marks and centres of P 3p may depend on it.", "The highest energy at which Rb 4p holds most of the states is −8.26 eV, with no empty range between that and the next filled states."]}, "run_times": {"this_property": ["Our DFT code, r²SCAN single point with density of states (19 atoms, 5×5×5 k-mesh, 11×11×11 k-mesh for the density of states): 2.5 min on 16 vCPUs (Intel Xeon)."]}}